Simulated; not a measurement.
{"series": "Thermal ALD from Co(Me-amd)2 and SiCl4 and then H2", "what_changes": "the film or its face", "about": "These values are gathered from the members' own records, and the series may have further members that aren't given here. A pair of members is compared in the methods that have both. The methods disagree on it if two put it in opposite orders, each by more than any stated margin, and it's otherwise too close to tell if one is within that margin. Signs are counted likewise. A percentage is null where the mean size is within the margin. Agreement between methods doesn't show that they're right.", "quantities": [{"quantity": "the lowest temperature at which the precursor by itself goes on depositing its metal, or a carbide, nitride, oxide or phosphide of it, in K", "methods_and_checks": ["Our own mean-field simulations of thermal ALD on one face of the film, every 25 °C from 50 to 650 °C, with rate constants from plane-wave DFT: rev-vdW-DF2's structures and vibrations, and each functional's single points. Doses are 10 Pa of the precursor for 2 s and 100 Pa of each co-reactant for 10 s. optB88-vdW is close kin to rev-vdW-DF2, and RPBE has no dispersion, which can give a molecule a false barrier to landing. The model has only the film's own surface and buries free carbon only where a quantity says so, so it can miss the decomposition that ends a real window. It assumes that by-products never return, so that an uphill cycle can run, that a dose of Si or B limits itself, and that just one layer of a compound film can react in a cycle, and mixes freely. It also assumes that H and a co-reactant's own species don't crowd the precursor's, though in DFT's layers they do. Many windows rest on that, so a note gives rev-vdW-DF2's value with shared crowding where it differs. Each cycle has its own list of steps, whose choice can change a carbon-bearing precursor's growth hundreds of times, and decide whether there is any. A full layer can jam, since a step's products need their whole size in it, which can give a false lack of growth. Growth can be very sensitive to those sizes: making one residue 7% smaller cut one cycle's a hundredfold, and giving fragments that differ only in H their own sizes, in place of one, moved some onsets by over 200 K, in several functionals alike. Growth counts as the film's where it's near its composition, the precursor doesn't go on depositing with its residues, and no one foreign solid stays favoured, with over one atom a nm² of its foreign elements on the face, through all the doses (in unlimited growth, the precursor's) of the last cycle, or of most of the last ones where they swing. One usually is after some dose, so a real film may be impure. Growth doesn't count as self-limited where a longer dose of the precursor, or of a co-reactant with Al or Zn, was found to raise the deposit steeply, to several layers. All four functionals put every checked deposition from a halide, a carbonyl or RuO4 too far uphill, by about half of its enthalpy's mean size, so a lack of growth, or etching, may be false even where they agree. This model missed our pass mark against published processes (70% of each outcome right, and temperatures within 50 K, better than guessing their median and 75% in order). So did an earlier version, whose cases guided its changes. It ran at its own doses, on flat faces, and is fitted to no case, but wasn't built blind to any. Growth counted, self-limited or not, at any temperature that the paper tried, unless one foreign solid stayed favoured. The figures are rev-vdW-DF2's. Its new cases are too few for a pass. Of 6 processes that grew the metal, it grew it in 3, but all of those are just old cases with one more dose. In 6 that grew an oxide or a nitride, it grew no metal, but nothing else either. For 7 precursors, its temperatures of decomposition were a mean 219 K from the published ones (42% of the absolute temperature; +162 K with its sign), or 120 K (23%; +40 K) if their carbon can become graphite, against 85 K for guessing their median. Many of the published ones are only upper bounds, and one is disputed. On the old cases, which are no test of the changes, it grew the metal in 19 of the 24 that did (RPBE in 4, and rev-vdW-DF2 in 2 if every adsorbate crowds every other), and wrongly in 3 of the 11 that didn't. It was off by 78 K (16%; +58 K) in 18 lowest reported temperatures of growth, against 47 K for guessing, and by 267 K (50%; +255 K) in 8 of decomposition, or 126 K (24%; +37 K) with graphite, against 86 K. Temperatures outside 50 to 650 °C count as those ends, and without graphite 9 of the 15 precursors didn't decompose below 650 °C. Most of the processes that grew the metal burn the ligands of Ru, Rh or Ir, and none confirms the model's growth from a chloride, or of a silicide or an aluminide. The model also missed our pass mark on published processes for Co, Cu, Ni, Pt, W and four nitrides, with no silicide or aluminide among them. They were listed beforehand, but the model was then changed after runs on closely related cycles, and a few weren't calculated. In rev-vdW-DF2 it grew the metal in 13 of 15 that did (7 if every adsorbate crowds every other, and 4 in RPBE), though two of those were only a Cu precursor's own decomposition. The count stayed at 13 until more of nitrogen's steps were added, which made it 14, but that came after these results had been seen, so the gain is no test. It grew the metal in just 2 of 12 more that had been set aside as poorer tests. It grew a conducting nitride in 2 of 10 that did, and only from 450 °C. Of 28 that gave an oxide, another nitride or nothing, it wrongly grew the conductor in 11 (4 with that crowding), and nothing in 14. With O₂ or O₃ as the only co-reactant, all 12 processes of Co, Cu, Ni and W really gave oxides, but it gave the metal in 7. It was off by a mean 122 K (23% of the absolute temperature; +89 K with its sign) in 11 lowest reported temperatures of growth, most of all on the nitrides, against 79 K for guessing their median. In 11 temperatures of decomposition, many only bounds and none on Cu or Ni, it was off by 264 K (51%; +264 K), or 135 K (26%; +84 K) with graphite, against 66 K. Those figures count as 650 °C the 2 that didn't grow below that, and the 7 that didn't decompose (1 with graphite)."], "members": [{"member": "CoSi(100)", "note": "Perhaps lower in rev-vdW-DF2, optB88-vdW and RPBE. With shared crowding, 348 K. Any metal from the precursor by itself grows at this compound face's rates, though it would soon cover the face, so such growth may be false. As the precursor lands, a ligand already lets go of much of its hold on the metal, so its binding includes that, and its first barriers aren't those of the whole molecule. Whether a search finds such a form is partly chance, and can make similar precursors' binding differ by over 2 eV. The precursor's carbon has no sink in the model's main runs, so any that stays shuts the face, and limits the growth by assumption. A lack of deposition by the precursor alone, or a window's upper end, is therefore no sign that it's stable. In the other limit, if its carbon can also become graphite with no barrier, which may be too easy, the precursor alone first goes on depositing at 50 °C in rev-vdW-DF2. Only bare C atoms and chains become graphite, so any other fragments can jam the face, and delay that by over 100 K. Each functional takes free Co(Me-amd)2 at its own lowest spin, with 1 unpaired electron in rev-vdW-DF2, but 3 in r²SCAN+rVV10. On the face they all began from rev-vdW-DF2's spin, so one that favours another may bind it too weakly, by up to several tenths of an eV.", "rev-vdW-DF2": 323.0, "r²SCAN+rVV10": 423.0, "optB88-vdW": 323.0, "RPBE": 323.0}, {"member": "CoSi₂(110)", "note": "No temperature can be given in rev-vdW-DF2, r²SCAN+rVV10, optB88-vdW and RPBE. The precursor's carbon has no sink in the model's main runs, so any that stays shuts the face, and limits the growth by assumption. A lack of deposition by the precursor alone, or a window's upper end, is therefore no sign that it's stable. In the other limit, if its carbon can also become graphite with no barrier, which may be too easy, the precursor alone first goes on depositing at 350 °C in rev-vdW-DF2. Only bare C atoms and chains become graphite, so any other fragments can jam the face, and delay that by over 100 K. Each functional takes free Co(Me-amd)2 at its own lowest spin, with 1 unpaired electron in rev-vdW-DF2, but 3 in r²SCAN+rVV10. On the face they all began from rev-vdW-DF2's spin, so one that favours another may bind it too weakly, by up to several tenths of an eV."}, {"member": "CoSi₂(111)", "note": "With shared crowding, 573 K. Any metal from the precursor by itself grows at this compound face's rates, though it would soon cover the face, so such growth may be false. As the precursor lands, a ligand already lets go of much of its hold on the metal, so its binding includes that, and its first barriers aren't those of the whole molecule. Whether a search finds such a form is partly chance, and can make similar precursors' binding differ by over 2 eV. The precursor's carbon has no sink in the model's main runs, so any that stays shuts the face, and limits the growth by assumption. A lack of deposition by the precursor alone, or a window's upper end, is therefore no sign that it's stable. In the other limit, if its carbon can also become graphite with no barrier, which may be too easy, the precursor alone first goes on depositing at 250 °C in rev-vdW-DF2. Only bare C atoms and chains become graphite, so any other fragments can jam the face, and delay that by over 100 K. Each functional takes free Co(Me-amd)2 at its own lowest spin, with 1 unpaired electron in rev-vdW-DF2, but 3 in r²SCAN+rVV10. On the face they all began from rev-vdW-DF2's spin, so one that favours another may bind it too weakly, by up to several tenths of an eV.", "rev-vdW-DF2": 523.0, "r²SCAN+rVV10": 448.0, "optB88-vdW": 548.0, "RPBE": 748.0}], "agreement": {"margin": 25.0, "all methods but RPBE": {"on_each_member's_sign": {"agree": 2, "disagree": 0}, "on_each_pair's_order": {"agree": 0, "disagree": 0, "too_close_to_tell": 1}}, "all methods": {"on_each_member's_sign": {"agree": 2, "disagree": 0}, "on_each_pair's_order": {"agree": 0, "disagree": 0, "too_close_to_tell": 1}}, "r²SCAN+rVV10 against rev-vdW-DF2": {"on_each_member's_sign": {"agree": 2, "disagree": 0}, "on_each_pair's_order": {"agree": 0, "disagree": 0, "too_close_to_tell": 1}, "mean_difference": 12.5, "mean_absolute_difference_as_percent_of_the_mean_size": 20.7, "mean_absolute_difference_in_changes_between_members_as_percent_of_their_mean_size": 87.5}, "optB88-vdW against rev-vdW-DF2": {"on_each_member's_sign": {"agree": 2, "disagree": 0}, "on_each_pair's_order": {"agree": 1, "disagree": 0}, "mean_difference": 12.5, "mean_absolute_difference_as_percent_of_the_mean_size": 3.0, "mean_absolute_difference_in_changes_between_members_as_percent_of_their_mean_size": 12.5}, "RPBE against rev-vdW-DF2": {"on_each_member's_sign": {"agree": 2, "disagree": 0}, "on_each_pair's_order": {"agree": 1, "disagree": 0}, "mean_difference": 112.0, "mean_absolute_difference_as_percent_of_the_mean_size": 26.6, "mean_absolute_difference_in_changes_between_members_as_percent_of_their_mean_size": 112.5}}}, {"quantity": "the lowest temperature at which one dose of the precursor by itself leaves a C atom a nm² in broken ligands, in K", "methods_and_checks": ["Our own mean-field simulations of thermal ALD on one face of the film, every 25 °C from 50 to 650 °C, with rate constants from plane-wave DFT: rev-vdW-DF2's structures and vibrations, and each functional's single points. Doses are 10 Pa of the precursor for 2 s and 100 Pa of each co-reactant for 10 s. optB88-vdW is close kin to rev-vdW-DF2, and RPBE has no dispersion, which can give a molecule a false barrier to landing. The model has only the film's own surface and buries free carbon only where a quantity says so, so it can miss the decomposition that ends a real window. It assumes that by-products never return, so that an uphill cycle can run, that a dose of Si or B limits itself, and that just one layer of a compound film can react in a cycle, and mixes freely. It also assumes that H and a co-reactant's own species don't crowd the precursor's, though in DFT's layers they do. Many windows rest on that, so a note gives rev-vdW-DF2's value with shared crowding where it differs. Each cycle has its own list of steps, whose choice can change a carbon-bearing precursor's growth hundreds of times, and decide whether there is any. A full layer can jam, since a step's products need their whole size in it, which can give a false lack of growth. Growth can be very sensitive to those sizes: making one residue 7% smaller cut one cycle's a hundredfold, and giving fragments that differ only in H their own sizes, in place of one, moved some onsets by over 200 K, in several functionals alike. Growth counts as the film's where it's near its composition, the precursor doesn't go on depositing with its residues, and no one foreign solid stays favoured, with over one atom a nm² of its foreign elements on the face, through all the doses (in unlimited growth, the precursor's) of the last cycle, or of most of the last ones where they swing. One usually is after some dose, so a real film may be impure. Growth doesn't count as self-limited where a longer dose of the precursor, or of a co-reactant with Al or Zn, was found to raise the deposit steeply, to several layers. All four functionals put every checked deposition from a halide, a carbonyl or RuO4 too far uphill, by about half of its enthalpy's mean size, so a lack of growth, or etching, may be false even where they agree. This model missed our pass mark against published processes (70% of each outcome right, and temperatures within 50 K, better than guessing their median and 75% in order). So did an earlier version, whose cases guided its changes. It ran at its own doses, on flat faces, and is fitted to no case, but wasn't built blind to any. Growth counted, self-limited or not, at any temperature that the paper tried, unless one foreign solid stayed favoured. The figures are rev-vdW-DF2's. Its new cases are too few for a pass. Of 6 processes that grew the metal, it grew it in 3, but all of those are just old cases with one more dose. In 6 that grew an oxide or a nitride, it grew no metal, but nothing else either. For 7 precursors, its temperatures of decomposition were a mean 219 K from the published ones (42% of the absolute temperature; +162 K with its sign), or 120 K (23%; +40 K) if their carbon can become graphite, against 85 K for guessing their median. Many of the published ones are only upper bounds, and one is disputed. On the old cases, which are no test of the changes, it grew the metal in 19 of the 24 that did (RPBE in 4, and rev-vdW-DF2 in 2 if every adsorbate crowds every other), and wrongly in 3 of the 11 that didn't. It was off by 78 K (16%; +58 K) in 18 lowest reported temperatures of growth, against 47 K for guessing, and by 267 K (50%; +255 K) in 8 of decomposition, or 126 K (24%; +37 K) with graphite, against 86 K. Temperatures outside 50 to 650 °C count as those ends, and without graphite 9 of the 15 precursors didn't decompose below 650 °C. Most of the processes that grew the metal burn the ligands of Ru, Rh or Ir, and none confirms the model's growth from a chloride, or of a silicide or an aluminide. The model also missed our pass mark on published processes for Co, Cu, Ni, Pt, W and four nitrides, with no silicide or aluminide among them. They were listed beforehand, but the model was then changed after runs on closely related cycles, and a few weren't calculated. In rev-vdW-DF2 it grew the metal in 13 of 15 that did (7 if every adsorbate crowds every other, and 4 in RPBE), though two of those were only a Cu precursor's own decomposition. The count stayed at 13 until more of nitrogen's steps were added, which made it 14, but that came after these results had been seen, so the gain is no test. It grew the metal in just 2 of 12 more that had been set aside as poorer tests. It grew a conducting nitride in 2 of 10 that did, and only from 450 °C. Of 28 that gave an oxide, another nitride or nothing, it wrongly grew the conductor in 11 (4 with that crowding), and nothing in 14. With O₂ or O₃ as the only co-reactant, all 12 processes of Co, Cu, Ni and W really gave oxides, but it gave the metal in 7. It was off by a mean 122 K (23% of the absolute temperature; +89 K with its sign) in 11 lowest reported temperatures of growth, most of all on the nitrides, against 79 K for guessing their median. In 11 temperatures of decomposition, many only bounds and none on Cu or Ni, it was off by 264 K (51%; +264 K), or 135 K (26%; +84 K) with graphite, against 66 K. Those figures count as 650 °C the 2 that didn't grow below that, and the 7 that didn't decompose (1 with graphite)."], "members": [{"member": "CoSi(100)", "note": "Perhaps lower in rev-vdW-DF2, r²SCAN+rVV10 and optB88-vdW. Any metal from the precursor by itself grows at this compound face's rates, though it would soon cover the face, so such growth may be false. As the precursor lands, a ligand already lets go of much of its hold on the metal, so its binding includes that, and its first barriers aren't those of the whole molecule. Whether a search finds such a form is partly chance, and can make similar precursors' binding differ by over 2 eV. The precursor's carbon has no sink in the model's main runs, so any that stays shuts the face, and limits the growth by assumption. A lack of deposition by the precursor alone, or a window's upper end, is therefore no sign that it's stable. In the other limit, if its carbon can also become graphite with no barrier, which may be too easy, the precursor alone first goes on depositing at 50 °C in rev-vdW-DF2. Only bare C atoms and chains become graphite, so any other fragments can jam the face, and delay that by over 100 K. Each functional takes free Co(Me-amd)2 at its own lowest spin, with 1 unpaired electron in rev-vdW-DF2, but 3 in r²SCAN+rVV10. On the face they all began from rev-vdW-DF2's spin, so one that favours another may bind it too weakly, by up to several tenths of an eV.", "rev-vdW-DF2": 323.0, "r²SCAN+rVV10": 323.0, "optB88-vdW": 323.0, "RPBE": 348.0}, {"member": "CoSi₂(110)", "note": "None up to 923 K in RPBE. Perhaps lower in rev-vdW-DF2, r²SCAN+rVV10 and optB88-vdW. The precursor's carbon has no sink in the model's main runs, so any that stays shuts the face, and limits the growth by assumption. A lack of deposition by the precursor alone, or a window's upper end, is therefore no sign that it's stable. In the other limit, if its carbon can also become graphite with no barrier, which may be too easy, the precursor alone first goes on depositing at 350 °C in rev-vdW-DF2. Only bare C atoms and chains become graphite, so any other fragments can jam the face, and delay that by over 100 K. Each functional takes free Co(Me-amd)2 at its own lowest spin, with 1 unpaired electron in rev-vdW-DF2, but 3 in r²SCAN+rVV10. On the face they all began from rev-vdW-DF2's spin, so one that favours another may bind it too weakly, by up to several tenths of an eV.", "rev-vdW-DF2": 323.0, "r²SCAN+rVV10": 323.0, "optB88-vdW": 323.0}, {"member": "CoSi₂(111)", "note": "Perhaps lower in rev-vdW-DF2, r²SCAN+rVV10, optB88-vdW and RPBE. With shared crowding, 398 K. Any metal from the precursor by itself grows at this compound face's rates, though it would soon cover the face, so such growth may be false. As the precursor lands, a ligand already lets go of much of its hold on the metal, so its binding includes that, and its first barriers aren't those of the whole molecule. Whether a search finds such a form is partly chance, and can make similar precursors' binding differ by over 2 eV. The precursor's carbon has no sink in the model's main runs, so any that stays shuts the face, and limits the growth by assumption. A lack of deposition by the precursor alone, or a window's upper end, is therefore no sign that it's stable. In the other limit, if its carbon can also become graphite with no barrier, which may be too easy, the precursor alone first goes on depositing at 250 °C in rev-vdW-DF2. Only bare C atoms and chains become graphite, so any other fragments can jam the face, and delay that by over 100 K. Each functional takes free Co(Me-amd)2 at its own lowest spin, with 1 unpaired electron in rev-vdW-DF2, but 3 in r²SCAN+rVV10. On the face they all began from rev-vdW-DF2's spin, so one that favours another may bind it too weakly, by up to several tenths of an eV.", "rev-vdW-DF2": 323.0, "r²SCAN+rVV10": 323.0, "optB88-vdW": 323.0, "RPBE": 323.0}], "agreement": {"margin": 25.0, "all methods but RPBE": {"on_each_member's_sign": {"agree": 3, "disagree": 0}, "on_each_pair's_order": {"agree": 0, "disagree": 0, "too_close_to_tell": 3}}, "all methods": {"on_each_member's_sign": {"agree": 3, "disagree": 0}, "on_each_pair's_order": {"agree": 0, "disagree": 0, "too_close_to_tell": 3}}, "r²SCAN+rVV10 against rev-vdW-DF2": {"on_each_member's_sign": {"agree": 3, "disagree": 0}, "on_each_pair's_order": {"agree": 0, "disagree": 0, "too_close_to_tell": 3}, "mean_difference": 0.0, "mean_absolute_difference_as_percent_of_the_mean_size": 0.0, "mean_absolute_difference_in_changes_between_members_as_percent_of_their_mean_size": null}, "optB88-vdW against rev-vdW-DF2": {"on_each_member's_sign": {"agree": 3, "disagree": 0}, "on_each_pair's_order": {"agree": 0, "disagree": 0, "too_close_to_tell": 3}, "mean_difference": 0.0, "mean_absolute_difference_as_percent_of_the_mean_size": 0.0, "mean_absolute_difference_in_changes_between_members_as_percent_of_their_mean_size": null}, "RPBE against rev-vdW-DF2": {"on_each_member's_sign": {"agree": 2, "disagree": 0}, "on_each_pair's_order": {"agree": 0, "disagree": 0, "too_close_to_tell": 1}, "mean_difference": 12.5, "mean_absolute_difference_as_percent_of_the_mean_size": 3.9, "mean_absolute_difference_in_changes_between_members_as_percent_of_their_mean_size": null}}}, {"quantity": "the lowest temperature at which the precursor by itself goes on depositing if its carbon can also become graphite with no barrier, in K", "methods_and_checks": ["Our own mean-field simulations of thermal ALD on one face of the film, every 25 °C from 50 to 650 °C, with rate constants from plane-wave DFT: rev-vdW-DF2's structures and vibrations, and each functional's single points. Doses are 10 Pa of the precursor for 2 s and 100 Pa of each co-reactant for 10 s. optB88-vdW is close kin to rev-vdW-DF2, and RPBE has no dispersion, which can give a molecule a false barrier to landing. The model has only the film's own surface and buries free carbon only where a quantity says so, so it can miss the decomposition that ends a real window. It assumes that by-products never return, so that an uphill cycle can run, that a dose of Si or B limits itself, and that just one layer of a compound film can react in a cycle, and mixes freely. It also assumes that H and a co-reactant's own species don't crowd the precursor's, though in DFT's layers they do. Many windows rest on that, so a note gives rev-vdW-DF2's value with shared crowding where it differs. Each cycle has its own list of steps, whose choice can change a carbon-bearing precursor's growth hundreds of times, and decide whether there is any. A full layer can jam, since a step's products need their whole size in it, which can give a false lack of growth. Growth can be very sensitive to those sizes: making one residue 7% smaller cut one cycle's a hundredfold, and giving fragments that differ only in H their own sizes, in place of one, moved some onsets by over 200 K, in several functionals alike. Growth counts as the film's where it's near its composition, the precursor doesn't go on depositing with its residues, and no one foreign solid stays favoured, with over one atom a nm² of its foreign elements on the face, through all the doses (in unlimited growth, the precursor's) of the last cycle, or of most of the last ones where they swing. One usually is after some dose, so a real film may be impure. Growth doesn't count as self-limited where a longer dose of the precursor, or of a co-reactant with Al or Zn, was found to raise the deposit steeply, to several layers. All four functionals put every checked deposition from a halide, a carbonyl or RuO4 too far uphill, by about half of its enthalpy's mean size, so a lack of growth, or etching, may be false even where they agree. This model missed our pass mark against published processes (70% of each outcome right, and temperatures within 50 K, better than guessing their median and 75% in order). So did an earlier version, whose cases guided its changes. It ran at its own doses, on flat faces, and is fitted to no case, but wasn't built blind to any. Growth counted, self-limited or not, at any temperature that the paper tried, unless one foreign solid stayed favoured. The figures are rev-vdW-DF2's. Its new cases are too few for a pass. Of 6 processes that grew the metal, it grew it in 3, but all of those are just old cases with one more dose. In 6 that grew an oxide or a nitride, it grew no metal, but nothing else either. For 7 precursors, its temperatures of decomposition were a mean 219 K from the published ones (42% of the absolute temperature; +162 K with its sign), or 120 K (23%; +40 K) if their carbon can become graphite, against 85 K for guessing their median. Many of the published ones are only upper bounds, and one is disputed. On the old cases, which are no test of the changes, it grew the metal in 19 of the 24 that did (RPBE in 4, and rev-vdW-DF2 in 2 if every adsorbate crowds every other), and wrongly in 3 of the 11 that didn't. It was off by 78 K (16%; +58 K) in 18 lowest reported temperatures of growth, against 47 K for guessing, and by 267 K (50%; +255 K) in 8 of decomposition, or 126 K (24%; +37 K) with graphite, against 86 K. Temperatures outside 50 to 650 °C count as those ends, and without graphite 9 of the 15 precursors didn't decompose below 650 °C. Most of the processes that grew the metal burn the ligands of Ru, Rh or Ir, and none confirms the model's growth from a chloride, or of a silicide or an aluminide. The model also missed our pass mark on published processes for Co, Cu, Ni, Pt, W and four nitrides, with no silicide or aluminide among them. They were listed beforehand, but the model was then changed after runs on closely related cycles, and a few weren't calculated. In rev-vdW-DF2 it grew the metal in 13 of 15 that did (7 if every adsorbate crowds every other, and 4 in RPBE), though two of those were only a Cu precursor's own decomposition. The count stayed at 13 until more of nitrogen's steps were added, which made it 14, but that came after these results had been seen, so the gain is no test. It grew the metal in just 2 of 12 more that had been set aside as poorer tests. It grew a conducting nitride in 2 of 10 that did, and only from 450 °C. Of 28 that gave an oxide, another nitride or nothing, it wrongly grew the conductor in 11 (4 with that crowding), and nothing in 14. With O₂ or O₃ as the only co-reactant, all 12 processes of Co, Cu, Ni and W really gave oxides, but it gave the metal in 7. It was off by a mean 122 K (23% of the absolute temperature; +89 K with its sign) in 11 lowest reported temperatures of growth, most of all on the nitrides, against 79 K for guessing their median. In 11 temperatures of decomposition, many only bounds and none on Cu or Ni, it was off by 264 K (51%; +264 K), or 135 K (26%; +84 K) with graphite, against 66 K. Those figures count as 650 °C the 2 that didn't grow below that, and the 7 that didn't decompose (1 with graphite)."], "members": [{"member": "CoSi(100)", "note": "Perhaps lower in rev-vdW-DF2, optB88-vdW and RPBE. With shared crowding, 348 K. Any metal from the precursor by itself grows at this compound face's rates, though it would soon cover the face, so such growth may be false. As the precursor lands, a ligand already lets go of much of its hold on the metal, so its binding includes that, and its first barriers aren't those of the whole molecule. Whether a search finds such a form is partly chance, and can make similar precursors' binding differ by over 2 eV. The precursor's carbon has no sink in the model's main runs, so any that stays shuts the face, and limits the growth by assumption. A lack of deposition by the precursor alone, or a window's upper end, is therefore no sign that it's stable. In the other limit, if its carbon can also become graphite with no barrier, which may be too easy, the precursor alone first goes on depositing at 50 °C in rev-vdW-DF2. Only bare C atoms and chains become graphite, so any other fragments can jam the face, and delay that by over 100 K. Each functional takes free Co(Me-amd)2 at its own lowest spin, with 1 unpaired electron in rev-vdW-DF2, but 3 in r²SCAN+rVV10. On the face they all began from rev-vdW-DF2's spin, so one that favours another may bind it too weakly, by up to several tenths of an eV.", "rev-vdW-DF2": 323.0, "r²SCAN+rVV10": 423.0, "optB88-vdW": 323.0, "RPBE": 323.0}, {"member": "CoSi₂(110)", "note": "No temperature can be given in RPBE. With shared crowding, none. The precursor's carbon has no sink in the model's main runs, so any that stays shuts the face, and limits the growth by assumption. A lack of deposition by the precursor alone, or a window's upper end, is therefore no sign that it's stable. In the other limit, if its carbon can also become graphite with no barrier, which may be too easy, the precursor alone first goes on depositing at 350 °C in rev-vdW-DF2. Only bare C atoms and chains become graphite, so any other fragments can jam the face, and delay that by over 100 K. Each functional takes free Co(Me-amd)2 at its own lowest spin, with 1 unpaired electron in rev-vdW-DF2, but 3 in r²SCAN+rVV10. On the face they all began from rev-vdW-DF2's spin, so one that favours another may bind it too weakly, by up to several tenths of an eV.", "rev-vdW-DF2": 623.0, "r²SCAN+rVV10": 698.0, "optB88-vdW": 598.0}, {"member": "CoSi₂(111)", "note": "With shared crowding, 573 K. Any metal from the precursor by itself grows at this compound face's rates, though it would soon cover the face, so such growth may be false. As the precursor lands, a ligand already lets go of much of its hold on the metal, so its binding includes that, and its first barriers aren't those of the whole molecule. Whether a search finds such a form is partly chance, and can make similar precursors' binding differ by over 2 eV. The precursor's carbon has no sink in the model's main runs, so any that stays shuts the face, and limits the growth by assumption. A lack of deposition by the precursor alone, or a window's upper end, is therefore no sign that it's stable. In the other limit, if its carbon can also become graphite with no barrier, which may be too easy, the precursor alone first goes on depositing at 250 °C in rev-vdW-DF2. Only bare C atoms and chains become graphite, so any other fragments can jam the face, and delay that by over 100 K. Each functional takes free Co(Me-amd)2 at its own lowest spin, with 1 unpaired electron in rev-vdW-DF2, but 3 in r²SCAN+rVV10. On the face they all began from rev-vdW-DF2's spin, so one that favours another may bind it too weakly, by up to several tenths of an eV.", "rev-vdW-DF2": 523.0, "r²SCAN+rVV10": 448.0, "optB88-vdW": 548.0, "RPBE": 748.0}], "agreement": {"margin": 25.0, "all methods but RPBE": {"on_each_member's_sign": {"agree": 3, "disagree": 0}, "on_each_pair's_order": {"agree": 2, "disagree": 0, "too_close_to_tell": 1}}, "all methods": {"on_each_member's_sign": {"agree": 3, "disagree": 0}, "on_each_pair's_order": {"agree": 2, "disagree": 0, "too_close_to_tell": 1}}, "r²SCAN+rVV10 against rev-vdW-DF2": {"on_each_member's_sign": {"agree": 3, "disagree": 0}, "on_each_pair's_order": {"agree": 2, "disagree": 0, "too_close_to_tell": 1}, "mean_difference": 33.3, "mean_absolute_difference_as_percent_of_the_mean_size": 17.0, "mean_absolute_difference_in_changes_between_members_as_percent_of_their_mean_size": 58.3}, "optB88-vdW against rev-vdW-DF2": {"on_each_member's_sign": {"agree": 3, "disagree": 0}, "on_each_pair's_order": {"agree": 3, "disagree": 0}, "mean_difference": 0.0, "mean_absolute_difference_as_percent_of_the_mean_size": 3.4, "mean_absolute_difference_in_changes_between_members_as_percent_of_their_mean_size": 16.7}, "RPBE against rev-vdW-DF2": {"on_each_member's_sign": {"agree": 2, "disagree": 0}, "on_each_pair's_order": {"agree": 1, "disagree": 0}, "mean_difference": 112.0, "mean_absolute_difference_as_percent_of_the_mean_size": 26.6, "mean_absolute_difference_in_changes_between_members_as_percent_of_their_mean_size": 112.5}}}, {"quantity": "the width of the film's window of self-limited growth up to 400 °C, in K (25 for each temperature in it)", "methods_and_checks": ["Our own mean-field simulations of thermal ALD on one face of the film, every 25 °C from 50 to 650 °C, with rate constants from plane-wave DFT: rev-vdW-DF2's structures and vibrations, and each functional's single points. Doses are 10 Pa of the precursor for 2 s and 100 Pa of each co-reactant for 10 s. optB88-vdW is close kin to rev-vdW-DF2, and RPBE has no dispersion, which can give a molecule a false barrier to landing. The model has only the film's own surface and buries free carbon only where a quantity says so, so it can miss the decomposition that ends a real window. It assumes that by-products never return, so that an uphill cycle can run, that a dose of Si or B limits itself, and that just one layer of a compound film can react in a cycle, and mixes freely. It also assumes that H and a co-reactant's own species don't crowd the precursor's, though in DFT's layers they do. Many windows rest on that, so a note gives rev-vdW-DF2's value with shared crowding where it differs. Each cycle has its own list of steps, whose choice can change a carbon-bearing precursor's growth hundreds of times, and decide whether there is any. A full layer can jam, since a step's products need their whole size in it, which can give a false lack of growth. Growth can be very sensitive to those sizes: making one residue 7% smaller cut one cycle's a hundredfold, and giving fragments that differ only in H their own sizes, in place of one, moved some onsets by over 200 K, in several functionals alike. Growth counts as the film's where it's near its composition, the precursor doesn't go on depositing with its residues, and no one foreign solid stays favoured, with over one atom a nm² of its foreign elements on the face, through all the doses (in unlimited growth, the precursor's) of the last cycle, or of most of the last ones where they swing. One usually is after some dose, so a real film may be impure. Growth doesn't count as self-limited where a longer dose of the precursor, or of a co-reactant with Al or Zn, was found to raise the deposit steeply, to several layers. All four functionals put every checked deposition from a halide, a carbonyl or RuO4 too far uphill, by about half of its enthalpy's mean size, so a lack of growth, or etching, may be false even where they agree. This model missed our pass mark against published processes (70% of each outcome right, and temperatures within 50 K, better than guessing their median and 75% in order). So did an earlier version, whose cases guided its changes. It ran at its own doses, on flat faces, and is fitted to no case, but wasn't built blind to any. Growth counted, self-limited or not, at any temperature that the paper tried, unless one foreign solid stayed favoured. The figures are rev-vdW-DF2's. Its new cases are too few for a pass. Of 6 processes that grew the metal, it grew it in 3, but all of those are just old cases with one more dose. In 6 that grew an oxide or a nitride, it grew no metal, but nothing else either. For 7 precursors, its temperatures of decomposition were a mean 219 K from the published ones (42% of the absolute temperature; +162 K with its sign), or 120 K (23%; +40 K) if their carbon can become graphite, against 85 K for guessing their median. Many of the published ones are only upper bounds, and one is disputed. On the old cases, which are no test of the changes, it grew the metal in 19 of the 24 that did (RPBE in 4, and rev-vdW-DF2 in 2 if every adsorbate crowds every other), and wrongly in 3 of the 11 that didn't. It was off by 78 K (16%; +58 K) in 18 lowest reported temperatures of growth, against 47 K for guessing, and by 267 K (50%; +255 K) in 8 of decomposition, or 126 K (24%; +37 K) with graphite, against 86 K. Temperatures outside 50 to 650 °C count as those ends, and without graphite 9 of the 15 precursors didn't decompose below 650 °C. Most of the processes that grew the metal burn the ligands of Ru, Rh or Ir, and none confirms the model's growth from a chloride, or of a silicide or an aluminide. The model also missed our pass mark on published processes for Co, Cu, Ni, Pt, W and four nitrides, with no silicide or aluminide among them. They were listed beforehand, but the model was then changed after runs on closely related cycles, and a few weren't calculated. In rev-vdW-DF2 it grew the metal in 13 of 15 that did (7 if every adsorbate crowds every other, and 4 in RPBE), though two of those were only a Cu precursor's own decomposition. The count stayed at 13 until more of nitrogen's steps were added, which made it 14, but that came after these results had been seen, so the gain is no test. It grew the metal in just 2 of 12 more that had been set aside as poorer tests. It grew a conducting nitride in 2 of 10 that did, and only from 450 °C. Of 28 that gave an oxide, another nitride or nothing, it wrongly grew the conductor in 11 (4 with that crowding), and nothing in 14. With O₂ or O₃ as the only co-reactant, all 12 processes of Co, Cu, Ni and W really gave oxides, but it gave the metal in 7. It was off by a mean 122 K (23% of the absolute temperature; +89 K with its sign) in 11 lowest reported temperatures of growth, most of all on the nitrides, against 79 K for guessing their median. In 11 temperatures of decomposition, many only bounds and none on Cu or Ni, it was off by 264 K (51%; +264 K), or 135 K (26%; +84 K) with graphite, against 66 K. Those figures count as 650 °C the 2 that didn't grow below that, and the 7 that didn't decompose (1 with graphite)."], "members": [{"member": "CoSi(100)", "note": "Any metal from the precursor by itself grows at this compound face's rates, though it would soon cover the face, so such growth may be false. As the precursor lands, a ligand already lets go of much of its hold on the metal, so its binding includes that, and its first barriers aren't those of the whole molecule. Whether a search finds such a form is partly chance, and can make similar precursors' binding differ by over 2 eV. The precursor's carbon has no sink in the model's main runs, so any that stays shuts the face, and limits the growth by assumption. A lack of deposition by the precursor alone, or a window's upper end, is therefore no sign that it's stable. In the other limit, if its carbon can also become graphite with no barrier, which may be too easy, the precursor alone first goes on depositing at 50 °C in rev-vdW-DF2. Only bare C atoms and chains become graphite, so any other fragments can jam the face, and delay that by over 100 K. Each functional takes free Co(Me-amd)2 at its own lowest spin, with 1 unpaired electron in rev-vdW-DF2, but 3 in r²SCAN+rVV10. On the face they all began from rev-vdW-DF2's spin, so one that favours another may bind it too weakly, by up to several tenths of an eV.", "rev-vdW-DF2": 0.0, "r²SCAN+rVV10": 0.0, "optB88-vdW": 0.0, "RPBE": 0.0}, {"member": "CoSi₂(110)", "note": "The precursor's carbon has no sink in the model's main runs, so any that stays shuts the face, and limits the growth by assumption. A lack of deposition by the precursor alone, or a window's upper end, is therefore no sign that it's stable. In the other limit, if its carbon can also become graphite with no barrier, which may be too easy, the precursor alone first goes on depositing at 350 °C in rev-vdW-DF2. Only bare C atoms and chains become graphite, so any other fragments can jam the face, and delay that by over 100 K. Each functional takes free Co(Me-amd)2 at its own lowest spin, with 1 unpaired electron in rev-vdW-DF2, but 3 in r²SCAN+rVV10. On the face they all began from rev-vdW-DF2's spin, so one that favours another may bind it too weakly, by up to several tenths of an eV.", "rev-vdW-DF2": 0.0, "r²SCAN+rVV10": 0.0, "optB88-vdW": 0.0, "RPBE": 0.0}, {"member": "CoSi₂(111)", "note": "Any metal from the precursor by itself grows at this compound face's rates, though it would soon cover the face, so such growth may be false. As the precursor lands, a ligand already lets go of much of its hold on the metal, so its binding includes that, and its first barriers aren't those of the whole molecule. Whether a search finds such a form is partly chance, and can make similar precursors' binding differ by over 2 eV. The precursor's carbon has no sink in the model's main runs, so any that stays shuts the face, and limits the growth by assumption. A lack of deposition by the precursor alone, or a window's upper end, is therefore no sign that it's stable. In the other limit, if its carbon can also become graphite with no barrier, which may be too easy, the precursor alone first goes on depositing at 250 °C in rev-vdW-DF2. Only bare C atoms and chains become graphite, so any other fragments can jam the face, and delay that by over 100 K. Each functional takes free Co(Me-amd)2 at its own lowest spin, with 1 unpaired electron in rev-vdW-DF2, but 3 in r²SCAN+rVV10. On the face they all began from rev-vdW-DF2's spin, so one that favours another may bind it too weakly, by up to several tenths of an eV.", "rev-vdW-DF2": 0.0, "r²SCAN+rVV10": 0.0, "optB88-vdW": 0.0, "RPBE": 0.0}], "agreement": {"margin": 25.0, "all methods but RPBE": {"on_each_member's_sign": {"agree": 0, "disagree": 0, "too_close_to_tell": 3}, "on_each_pair's_order": {"agree": 0, "disagree": 0, "too_close_to_tell": 3}}, "all methods": {"on_each_member's_sign": {"agree": 0, "disagree": 0, "too_close_to_tell": 3}, "on_each_pair's_order": {"agree": 0, "disagree": 0, "too_close_to_tell": 3}}, "r²SCAN+rVV10 against rev-vdW-DF2": {"on_each_member's_sign": {"agree": 0, "disagree": 0, "too_close_to_tell": 3}, "on_each_pair's_order": {"agree": 0, "disagree": 0, "too_close_to_tell": 3}, "mean_difference": 0.0, "mean_absolute_difference_as_percent_of_the_mean_size": null, "mean_absolute_difference_in_changes_between_members_as_percent_of_their_mean_size": null}, "optB88-vdW against rev-vdW-DF2": {"on_each_member's_sign": {"agree": 0, "disagree": 0, "too_close_to_tell": 3}, "on_each_pair's_order": {"agree": 0, "disagree": 0, "too_close_to_tell": 3}, "mean_difference": 0.0, "mean_absolute_difference_as_percent_of_the_mean_size": null, "mean_absolute_difference_in_changes_between_members_as_percent_of_their_mean_size": null}, "RPBE against rev-vdW-DF2": {"on_each_member's_sign": {"agree": 0, "disagree": 0, "too_close_to_tell": 3}, "on_each_pair's_order": {"agree": 0, "disagree": 0, "too_close_to_tell": 3}, "mean_difference": 0.0, "mean_absolute_difference_as_percent_of_the_mean_size": null, "mean_absolute_difference_in_changes_between_members_as_percent_of_their_mean_size": null}}}]}